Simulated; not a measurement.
{"formula": "YPTe", "space_group": "Pnma", "property": "electric field gradients and quadrupole couplings", "method": {"name": "r²SCAN", "program": "dft", "known_error": "In our tests on 74 crystals, 83 quadrupole couplings of various elements lay typically 10% from the measured ones, and within 25% four times in five, though small ones can be far off."}, "notes": ["The gradients are for atoms at rest. Vzz is the tensor's principal value of largest size. A site's number counts its element's sites in the structure's order.", "Spin–orbit coupling is left out, which can move the gradients at and beside Te. In our tests it moved some heavy elements' by next to nothing, and Bi's in Bi₂Se₃ by over half."], "caution": "The crystal's structure or ground state is in some doubt; see the notes after the results.", "structure": {"cell": {"a": 5.775, "b": 5.69, "c": 18.205}, "sites": [["Y", "4c", 0.0149, 0.25, 0.1196], ["Y", "4c", 0.4864, 0.25, 0.8686], ["P", "8d", 0.1912, 0.0487, 0.5035], ["Te", "4c", 0.0139, 0.25, 0.3113], ["Te", "4c", 0.4884, 0.25, 0.6829]], "relaxed_in": "r²SCAN", "starting_structure": "a guess, made by putting other elements into another crystal's structure, and relaxing or resizing it with learned potentials"}, "values": {"sites": {"Y1": {"Vzz_1e21_V_per_m2": 4.79, "asymmetry": 0.39}, "Y2": {"Vzz_1e21_V_per_m2": 5.31, "asymmetry": 0.17}, "P": {"Vzz_1e21_V_per_m2": -12.1, "asymmetry": 0.6, "Vzz_axis": "at 88° to its shortest bond (to P)"}, "Te1": {"Vzz_1e21_V_per_m2": 5.65, "asymmetry": 0.44}, "Te2": {"Vzz_1e21_V_per_m2": 2.25, "asymmetry": 0.27}}}, "ground_state": {"method": "r²SCAN", "program": "dft", "energy_above_hull_meV_per_atom": 67, "magnetic_order": "none"}, "notes_on_the_results": {"notes": ["By Löwdin's projections, P's p orbital along the axis of Vzz holds 1.49 electrons, and the two across it 1.04 each on average. These counts move charge from anions to cations, so they compare only between sites with like neighbours, and to about 0.03 electron. In our tests such counts followed large changes of a gradient, but not always those of about 10%.", "The remaining notes are on the crystal's structure and ground state.", "In r²SCAN, a gap as narrow as this crystal's is often half the real one, or less."]}, "run_times": {"this_property": ["r²SCAN single point with electric field gradients (24 atoms, 80 k-points): 11 s on 16 vCPUs (AMD EPYC).", "r²SCAN single point (24 atoms, 80 k-points): 14 s on 16 vCPUs (AMD EPYC).", "Together these used 6.7 vCPU-minutes."]}}